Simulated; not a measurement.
{"material": "amorphous Sb₂₄Ge₅Se₅₃.₂Te₁₇.₈", "family": "chalcogenide glasses", "design": {"Ge": 5, "As": 0, "Sb": 24, "Si": 0, "Ga": 0, "chalcogens": {"Se": 75, "Te": 25}}, "nominal_atomic_percent": {"Sb": 24, "Ge": 5, "Se": 53.25, "Te": 17.75}, "method": "One small cell of this glass. Two learned potentials were used, both NEPs fitted to r²SCAN-D3. The second is the first, fitted further with 1,739 structures of Sb with S, Se or Te. The second quenched this cell from the melt, at the density of its own larger glasses. The first's quench, which is also among the runs, only gave the glass's own record its density. r²SCAN-D3 in the DFT code relaxed the atoms without spin, with the volume held, and HSE06 was run on the result. A gap lies between a cell's highest filled and lowest empty levels at Γ. The gap without tail states leaves about four orbitals per hundred atoms out of each band. The formation energy is from the elements' crystals, with no correction. The quench is many orders of magnitude faster than any real melt's, and the glass has no hydrogen or pores, so a deposited film may be denser or lighter. This composition may crystallise or unmix when it is really melted. The potentials' structures are approximate, which can leave the gaps a little too narrow, and the second's haven't been compared with measurements.", "check_against_measurements": "None of these values has been checked against measurements.", "atoms_in_the_cell": {"Ge": 4, "Sb": 18, "Se": 41, "Te": 14}, "shows_crystalline_order": false, "formation_energy_ev_per_atom": -0.102, "r2scan_gap_ev": null, "r2scan_gap_without_tail_states_ev": 1.335, "hse06_gap_ev": null, "hse06_gap_without_tail_states_ev": 1.731, "relaxation": {"converged": true, "largest_force_left_ev_per_angstrom": 0.049}, "structure_from_the_learned_potential": {"cubic_cell_side_angstrom": 13.478, "positions_angstrom": {"Ge": [[10.123, 9.621, 9.046], [7.717, 12.085, 0.114], [1.483, 8.292, 2.434], [4.33, 5.601, 8.923]], "Sb": [[3.62, 12.84, 8.168], [7.27, 11.691, 7.903], [7.019, 6.985, 10.455], [7.776, 8.324, 5.684], [11.481, 9.385, 4.708], [11.039, 2.787, 11.958], [2.32, 4.616, 4.126], [7.794, 2.49, 8.646], [0.18, 9.288, 8.584], [3.487, 12.209, 0.715], [3.159, 0.608, 4.549], [7.91, 4.482, 4.382], [2.411, 2.339, 0.92], [6.438, 1.704, 0.24], [11.813, 6.385, 10.035], [1.22, 4.664, 8.209], [6.12, 6.789, 2.294], [0.366, 5.124, 13.053]], "Se": [[9.134, 7.777, 7.93], [7.452, 8.198, 13.016], [5.929, 3.432, 11.471], [8.532, 11.005, 10.073], [5.131, 12.302, 4.955], [7.749, 4.845, 1.814], [1.071, 6.97, 4.342], [3.273, 3.543, 9.419], [0.806, 6.601, 10.908], [4.076, 5.485, 1.243], [2.306, 10.463, 3.124], [4.474, 6.893, 10.901], [5.983, 13.383, 9.393], [9.737, 10.958, 0.656], [9.111, 10.433, 4.874], [1.362, 0.045, 1.475], [2.847, 6.503, 7.295], [1.577, 9.812, 6.411], [6.864, 13.14, 2.009], [6.529, 5.46, 8.108], [2.106, 0.638, 9.878], [11.115, 8.059, 2.424], [12.43, 11.522, 3.437], [7.783, 4.799, 11.726], [4.278, 2.119, 6.434], [8.009, 0.39, 12.066], [4.296, 2.222, 2.763], [9.705, 4.185, 7.843], [10.315, 3.111, 3.919], [12.6, 7.103, 7.578], [1.298, 12.127, 6.573], [9.432, 6.586, 4.656], [5.564, 9.64, 7.993], [4.359, 0.586, 12.547], [0.169, 2.874, 11.705], [0.946, 3.33, 5.973], [9.761, 0.69, 8.881], [11.699, 10.84, 7.758], [5.524, 6.046, 4.699], [11.297, 8.77, 10.941], [0.592, 3.563, 2.436]], "Te": [[11.493, 12.532, 13.176], [6.805, 1.638, 6.051], [4.697, 9.999, 3.905], [12.33, 13.411, 5.079], [3.032, 7.662, 0.457], [12.946, 8.916, 0.915], [11.008, 5.355, 13.126], [3.708, 10.352, 9.629], [11.473, 2.383, 7.996], [9.67, 0.797, 4.624], [0.474, 12.347, 10.678], [1.878, 10.565, 12.342], [11.047, 1.425, 0.997], [6.032, 10.26, 12.746]]}}, "structure_relaxed_by_dft": {"cubic_cell_side_angstrom": 13.478, "positions_angstrom": {"Ge": [[10.075, 9.441, 9.325], [7.912, 12.149, 13.437], [1.444, 8.242, 2.416], [4.452, 5.801, 8.926]], "Sb": [[3.498, 12.889, 7.823], [7.704, 12.034, 7.984], [7.068, 7.229, 10.623], [7.452, 8.485, 5.806], [10.983, 9.551, 4.568], [11.333, 2.775, 12.269], [2.192, 4.621, 4.142], [7.279, 2.483, 8.495], [0.592, 9.124, 8.679], [3.452, 12.41, 0.715], [3.025, 0.256, 4.221], [8.212, 4.173, 4.824], [2.392, 2.43, 0.845], [6.4, 1.624, 0.229], [11.955, 6.125, 10.194], [1.337, 4.716, 8.264], [6.272, 6.087, 2.716], [0.378, 5.542, 13.432]], "Se": [[9.508, 8.136, 7.417], [7.096, 8.418, 13.376], [6.557, 3.398, 10.985], [8.626, 11.063, 10.241], [4.882, 11.979, 4.895], [7.821, 4.061, 2.194], [0.873, 6.917, 4.262], [3.7, 3.58, 8.918], [0.698, 6.956, 11.204], [4.019, 5.319, 1.401], [2.118, 10.465, 3.056], [4.579, 6.632, 11.125], [6.066, 0.182, 9.197], [9.814, 10.839, 0.467], [8.507, 10.45, 4.35], [1.202, 0.155, 1.062], [2.77, 6.759, 7.518], [1.248, 9.916, 6.26], [6.844, 13.063, 1.856], [6.63, 6.167, 8.137], [2.254, 0.828, 9.664], [10.991, 7.931, 2.485], [12.176, 11.585, 3.414], [8.158, 4.98, 11.551], [3.837, 1.543, 6.303], [8.242, 0.579, 12.131], [4.287, 2.032, 2.731], [9.464, 4.57, 7.434], [10.647, 2.967, 4.034], [12.628, 7.122, 7.846], [1.049, 12.222, 6.64], [8.884, 6.824, 4.308], [5.933, 10.12, 7.884], [4.388, 0.579, 12.39], [0.416, 3.226, 12.031], [0.569, 3.734, 6.006], [9.52, 1.241, 9.081], [11.998, 10.757, 8.969], [5.668, 5.161, 5.036], [10.347, 7.939, 11.162], [0.579, 3.418, 2.492]], "Te": [[11.562, 12.405, 12.986], [7.206, 1.351, 5.408], [4.649, 9.956, 3.307], [11.868, 12.993, 5.503], [3.544, 7.782, 0.934], [12.849, 8.67, 0.866], [11.068, 5.276, 0.087], [4.395, 10.462, 9.986], [10.903, 2.572, 7.355], [9.576, 0.663, 4.057], [0.799, 12.446, 10.55], [2.205, 10.698, 12.221], [11.373, 1.183, 1.1], [5.894, 10.463, 12.706]]}}, "notes_on_the_results": {"why_null": "Values of r2scan_gap_ev and hse06_gap_ev that aren't known to be sound are left out."}, "run_times": ["the first learned potential's quench at 0.5 K/ps in LAMMPS, 4 melts to a run, 4 runs (400 atoms): 4,188 to 5,631 s each on 4 vCPUs (AMD EPYC, Intel Xeon).", "the second learned potential's quench at 0.5 K/ps in LAMMPS, 16 melts to a run: 6,504 s on 16 vCPUs (AMD EPYC).", "the second learned potential's quench of small cells in LAMMPS, 6 cells to a run: 136 s on 8 vCPUs (Intel Xeon).", "r²SCAN-D3 relaxation of the atoms in the DFT code, 6 cells to a run: 602 s on 16 vCPUs (AMD EPYC).", "HSE06 single point, 6 cells to a run: 459 s on 16 vCPUs (Intel Xeon).", "r²SCAN-D3 single point, 6 cells to a run: 66 s on 16 vCPUs (Intel Xeon)."]}